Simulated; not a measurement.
{"formula": "SrPd4As6", "space_group": "C2/c", "property": "orbital make-up of the electronic states", "method": {"name": "r²SCAN, with Löwdin's projections of the states", "program": "our DFT code", "known_error": "In our tests on 61 crystals, our DFT code and VASP agreed within 0.05 eV on a centre and 1 point on a share nine times in ten, but another choice of orbitals often changes a share by 10 to 60% of itself, and typically moves a centre by 0.1 eV, or by 0.3 for an early metal's d and 0.7 for a metal's p."}, "notes": ["Our DFT code projects the states on free atoms' orbitals, made orthogonal by Löwdin's method, and our own script averages over energy, so counts and shares are approximate.", "A shell's centre is the mean energy of the middle 80% of its filled states, over all its element's atoms, and its marks are the means around their 10% and 90% points. Its count includes its share of the bonds, so a formally empty shell has one too.", "Energies are from the Fermi level, and states are counted down to −12 eV, or −17 for As 4s and As 4p. A shell may have gaps between its marks, so its centre is a mean and needn't be a level. Weight in a distant band can pull a mark far out, and the centre too.", "Densities of states are of both spins, and are converged to about 5%, except beside narrow peaks and in dips. Those at the Fermi level are averaged over about 0.1 eV, so beside a steep edge they take in its tail.", "The rest of the states lies in shells that aren't named, such as most elements' outer s, or in no orbital, as between the atoms. Most metals' empty p shells aren't projected on, so their neighbours' counts and shares take in part of that weight.", "The empty d shell of Sr is projected on for the shares, and not for the counts.", "The d shell of Sr is wide enough to take in part of the neighbours' states, so its weight at the Fermi level can be too high."], "caution": "The crystal's structure or ground state is in some doubt; see the notes after the results.", "structure": {"cell": {"a": 8.664, "b": 8.393, "c": 11.989, "beta": 90.9}, "sites": [["Sr", "4e", 0, 0.1225, 0.25], ["Pd", "4a", 0, 0, 0], ["Pd", "4b", 0, 0.5, 0], ["Pd", "8f", 0.2055, 0.2012, 0.7506], ["As", "8f", 0.1171, 0.4766, 0.6923], ["As", "8f", 0.1299, 0.2457, 0.9474], ["As", "8f", 0.2494, 0.3725, 0.4447]], "relaxed_in": "r²SCAN", "starting_structure": "a guess, made by putting other elements into another crystal's structure, and relaxing or resizing it with learned potentials"}, "values": {"filled_shells": {"Pd 4d": {"electrons_per_atom": 9.1, "centre_eV": -3.65, "lower_mark_eV": -5.4, "upper_mark_eV": -2.3}, "As 4s": {"electrons_per_atom": 1.7, "centre_eV": -11.12, "lower_mark_eV": -13.1, "upper_mark_eV": -5.8}, "As 4p": {"electrons_per_atom": 3.5, "centre_eV": -3.44, "lower_mark_eV": -6.7, "upper_mark_eV": -0.9}}, "states_at_the_fermi_level_per_eV_per_atom": 0.028, "mean_states_per_eV_per_atom_in_ranges_from_the_fermi_level": {"−1.5 to 0 eV": 0.38, "−0.3 to 0 eV": 0.12, "0 to 0.3 eV": 0.051, "0 to 1.5 eV": 0.29}, "shares_at_the_fermi_level_percent": {"As 4p": 64, "Pd 4d": 16, "As 4s": 7, "Sr 4d": 2, "the rest": 11}, "states_at_the_fermi_level_per_eV_per_atom_of_its_element": {"Sr 4d": 0.005, "Pd 4d": 0.013, "As 4s": 0.004, "As 4p": 0.033}}, "ground_state": {"method": "r²SCAN", "program": "our DFT code", "energy_above_hull_meV_per_atom": 0, "magnetic_order": "none"}, "notes_on_the_results": {"notes": ["Within 1.5 eV of the Fermi level the density of states, per eV and atom and averaged over about 0.1 eV, is highest (0.61) at −1.20 eV. Within 1.5 eV of the Fermi level it is lowest (0.019) at +0.05 eV.", "The remaining notes are on the crystal's structure and ground state.", "The ground state's bands, in r²SCAN, touch or overlap only slightly, and that functional can close a real gap."]}, "run_times": {"this_property": ["Our DFT code, r²SCAN single point with density of states, 2 runs (22 atoms, 108 k-points, 726-point k-mesh for the density of states): 3.9 to 4.1 min each on 16 vCPUs (Intel Xeon).", "Of these, the runs added for the analysis of the shells (methods run: r²SCAN) used 66 vCPU-minutes.", "Of these, the runs added for the analysis of the Fermi level (methods run: r²SCAN) used 63 vCPU-minutes.", "A calculation may also rest on runs that weren't added for it."]}}